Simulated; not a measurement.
{"property": "ideal shear strength", "host": "CoAl", "host_structure": "B2", "load": "shear on (1 1 0) along [0 0 1]", "hydrostatic_pressure_GPa": 8, "series": ["The ideal strength of B2 CoAl in shear on (1 1 0) along [0 0 1], by pressure"], "definition": "The crystal's (1 1 0) planes, whose normal is z, are sheared evenly towards [0 0 1], which is x, with its atoms and the other five stresses relaxed. The pressure, which is negative in tension, is applied first and kept. Strains are from that state, and stresses are beyond it. The ideal strength is the first peak of the true stress against the engineering strain, along a path that keeps the cell's periodicity and the symmetry that the load leaves. It is an upper bound for a crystal with no defects, and real ones usually fail far below it.", "method": "r²SCAN, PBEsol and RPBE each relaxed the crystal and followed its own path, in VASP 6.6.1 (a patched build), in a cell of 2 atoms with 6,750 k-points and Methfessel–Paxton smearing of 0.2 eV. All values are from plane waves to 600 eV and the PAW datasets Co_sv_GW and Al. Stresses were corrected for the basis's Pulay stress. An optimiser of ours relaxed whatever the load's symmetry leaves free, until what was left should change the stress by about 1% or 0.02 GPa, though a point, even the peak, can be some 6% high where the crystal is about to give way. The highest point was then nudged, within that symmetry, and relaxed again more tightly. A fall of under 2% or 0.12 GPa isn't counted as a peak. The peak is the highest calculated point, so its strain can be off by half a step, and its stress can be about 2% low. The runs had no spin. r²SCAN's path was tested near its highest stress, and further back if it was unstable there. The test took the phonons by finite displacements (Phonopy), at the 8 wavevectors of a supercell of 16 atoms with 405 k-points, and long waves in every direction from the elastic constants under that stress. It misses instabilities at other wavevectors, and any that has healed by that strain. Wavevectors are in the conventional cell's reciprocal vectors. There is no spin–orbit coupling, zero-point motion or temperature.", "known_errors": "Values of this sort haven't been checked against measurements. In a sample of cases, a finer k-mesh with less smearing moved most peaks by under 1%, but several metals' by up to 7%. Where a curve pauses, the mesh can also decide whether that pause counts as the first peak, and so change the value severalfold. Single points in a second code, our DFT code, on the same structures gave most peak stresses within 2%, and all over 1 GPa within 6%. A metal's first slope is less certain than its peak. ", "doubts": ["Some of these results are doubtful; see the notes after them."], "peak_stress_GPa": {"r2SCAN": 29.6, "PBEsol": 26.2, "RPBE": 23.6}, "agreement": "The methods span 6 GPa, or 23% of their mean size.", "strain_at_the_peak_percent": {"r2SCAN": 28.0, "PBEsol": 28.0, "RPBE": 28.0}, "how_the_path_ends": {"r2SCAN, PBEsol and RPBE": "The stress passes through a smooth peak."}, "earlier_instability": "In r²SCAN no tested phonon or long wave is clearly unstable at a strain of 24.5%, where the stress is 98% of its highest.", "unstrained_crystal": {"space_group": "Pm-3m (221)", "conventional_cell_to_which_the_indices_refer": {"r2SCAN": {"a_ang": 2.785}, "PBEsol": {"a_ang": 2.788}, "RPBE": {"a_ang": 2.832}}, "structure_r2SCAN": {"cell_ang": [[0.0, 1.969, 1.969], [0.0, -1.969, 1.969], [2.785, 0.0, 0.0]], "atoms_ang": ["Co 0.000 0.000 0.000", "Al 1.393 0.000 1.969"]}}, "path_r2SCAN": {"columns": ["strain_percent", "stress_GPa", "enthalpy_meV_per_atom", "volume_change_percent", "strain_along_z_percent", "the_Co–Al_bond_that_stretches_most_ang"], "rows": ["0.0 | 0.0 | 0.0 | 0.0 | 0.0 | 2.412", "1.4 | 2.57 | 1.2 | 0.0 | 0.0 | 2.429", "3.5 | 6.37 | 7.5 | 0.1 | 0.2 | 2.455", "7.0 | 12.4 | 29.7 | 0.4 | 0.6 | 2.503", "10.5 | 17.6 | 65.3 | 0.8 | 1.4 | 2.555", "14.0 | 22.0 | 112.2 | 1.4 | 2.3 | 2.611", "17.5 | 25.4 | 168.4 | 2.0 | 3.5 | 2.671", "21.0 | 27.6 | 231.0 | 2.8 | 4.7 | 2.731", "24.5 | 29.0 | 297.8 | 3.7 | 6.1 | 2.794", "28.0 | 29.6 | 367.0 | 4.6 | 7.4 | 2.857", "31.5 | 29.2 | 436.5 | 5.6 | 8.8 | 2.92", "35.0 | 28.2 | 505.2 | 6.5 | 10.1 | 2.982"]}, "tests_of_stability_r2SCAN": {"columns": ["strain_percent", "lowest_phonon", "stiffness_of_the_softest_long_wave_GPa"], "rows": ["24.5 | 1.93 THz at q = (0.5, 0.5, 0) | 9.2"]}, "path_PBEsol_strain_percent_and_stress_GPa": "0.0 0.0; 1.4 2.39; 3.5 5.92; 7.0 11.4; 10.5 16.3; 14.0 20.2; 17.5 23.1; 21.0 24.9; 24.5 25.9; 28.0 26.2; 31.5 25.7; 35.0 24.6", "path_RPBE_strain_percent_and_stress_GPa": "0.0 0.0; 1.4 2.16; 3.5 5.36; 7.0 10.3; 10.5 14.7; 14.0 18.3; 17.5 20.9; 21.0 22.5; 24.5 23.5; 28.0 23.6; 31.5 23.2; 35.0 22.2", "at_the_highest_stress_r2SCAN": {"space_group": "C2/m (12)", "stresses_xx_yy_zz_yz_xz_xy_GPa_tension_positive": [0.05, 0.06, 0.05, 0.0, 29.6, 0.0], "bonds_in_the_cell_with_their_lengths_unstrained_and_here_ang": ["2 Co–Al: 2.41 to 2.86", "2 Co–Co: 2.79 to 2.93", "2 Al–Al: 2.79 to 2.93", "4 Co–Al: 2.41 to 2.38", "1 Co–Co: 2.79 to 2.74", "1 Al–Al: 2.79 to 2.74", "2 Co–Al: 2.41 to 2.27"], "structure": {"cell_ang": [[0.551, 1.953, 2.115], [0.551, -1.953, 2.115], [2.737, 0.0, 0.0]], "atoms_ang": ["Co 0.000 0.000 0.000", "Al 1.920 0.000 2.115"]}}, "notes_on_the_results": {"doubts": ["At the highest stress, r²SCAN has a state with moments of up to 0.43 μB that is 10.8 meV an atom lower. On the same structure its stress is about 27.6 GPa, against 29.6 without spin.", "That order isn't included."]}, "run_times": ["r²SCAN relaxation of the crystal, in VASP, 2 runs (2 atoms): 83 to 185 s each on 16 vCPUs (AMD EPYC, Intel Xeon).", "r²SCAN relaxations along the path, in VASP (2 atoms): 1,313 s on 16 vCPUs (AMD EPYC).", "r²SCAN single point at the peak, and a trial of moments, in VASP (2 atoms): 444 s on 16 vCPUs (Intel Xeon).", "r²SCAN phonons and stiffness of the unstrained crystal, in VASP (32 atoms): 1,684 s on 32 vCPUs (AMD EPYC).", "r²SCAN phonons and stiffness of the strained crystal, in VASP (16 atoms): 3,072 s on 32 vCPUs (AMD EPYC).", "PBEsol relaxation of the crystal, in VASP (2 atoms): 28 s on 16 vCPUs (AMD EPYC).", "PBEsol relaxations along the path, in VASP (2 atoms): 648 s on 16 vCPUs (AMD EPYC).", "RPBE relaxation of the crystal, in VASP (2 atoms): 23 s on 16 vCPUs (AMD EPYC).", "RPBE relaxations along the path, in VASP (2 atoms): 848 s on 16 vCPUs (AMD EPYC)."]}